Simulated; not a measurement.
{"formula": "RbTaWO6", "space_group": "Ima2", "property": "lattice thermal conductivity", "of": {"temperature_K": 300}, "method": {"name": "the phonons' Boltzmann equation with three-phonon, four-phonon and isotope scattering, and wave-like tunnelling between branches, on forces from r²SCAN", "program": "The DFT code, phono3py 4.13 and FourPhonon 1.3, with our own scripts for the force constants", "known_error": "In our test of r²SCAN near 300 K on 44 crystals that are bonded in three dimensions, it lay typically 13% above single crystals' measured values and 50% above polycrystals', and one in ten was off by a factor of 2."}, "notes": ["The crystal is taken as perfectly ordered, and any mixing of its elements on one kind of site, as in a solid solution, would usually lower the conductivity, and greatly if their masses differ widely.", "The conductivity is a mean over directions, for the perfect lattice as it is at 0 K, whether or not that survives to this temperature.", "The force constants were fitted to the forces in 78 randomly displaced supercells, with Born charges found by perturbation theory with r²SCAN.", "The strongest bonds set the cubic forces' share, which says little of a loosely held atom.", "The carriers' medians are weighted by the heat that each mode carries, and that of the free path needn't be the product of the other two. These medians follow whichever modes still carry the heat, so more scattering can raise them.", "Branches are counted from the lowest at each wavevector.", "The phonons' mesh has 350 wavevectors, and a listed mode's share of the heat is that of all its equivalent wavevectors together. The modes nearest Γ also stand for the longer waves that the mesh misses, so their shares, and those of the lowest frequencies, depend on the mesh. The four-phonon rates are sampled at random, so the lifetime and share of a mode that is scattered mostly that way can be far off.", "Tunnelling between branches is in the conductivity, and is left out of the shares of the heat and of the medians.", "Wavevectors q are in the reciprocal axes of the conventional cell. After ≡ comes the shortest equivalent one.", "The values leave out spin–orbit coupling.", "The remaining notes are on the crystal's structure and ground state.", "In a wide-gap oxide of Ti, V, Nb, Ta, Mo or W, the gap in r²SCAN is typically 0 to 15% below the measured edge of absorption, by our tests."], "structure": {"cell": {"a": 7.336, "b": 10.176, "c": 7.536}, "sites": [["Rb", "4b", 0.25, 0.1384, 0], ["Ta", "4a", 0, 0, 0.4301], ["W", "4b", 0.25, 0.7414, 0.21], ["O", "4b", 0.25, 0.0674, 0.4184], ["O", "4b", 0.25, 0.6793, 0.4293], ["O", "8c", 0.0691, 0.6285, 0.1109], ["O", "8c", 0.0692, 0.6294, 0.7408]], "relaxed_in": "r²SCAN", "starting_structure": "a guess, made by putting other elements into another crystal's structure, and relaxing or resizing it with learned potentials"}, "values": {"conductivity_W_per_m_K": 2.0, "conductivity_by_axis_W_per_m_K": {"a": 2.2, "b": 2.1, "c": 1.7}, "isotopically_pure_conductivity_W_per_m_K": 2.0, "conductivity_in_100_nm_grains_W_per_m_K": 1.9, "conductivity_by_axis_within_one_100_nm_grain_W_per_m_K": {"a": 2.1, "b": 2.0, "c": 1.7}, "frequency_below_which_heat_is_carried_in_100_nm_grains_cm-1": {"50%": 88, "90%": 328}, "percent_of_heat_by_the_lowest_three_branches_in_100_nm_grains": 16, "lattice_thermal_diffusivity_mm2_per_s": 0.98, "isochoric_heat_capacity_MJ_per_m3_K": 2.04, "heat_carriers": {"median_free_path_nm": 3.7, "median_speed_km_per_s": 2.3, "median_lifetime_ps": 1.5, "percent_of_heat_capacity_that_carries_half_the_heat": 6.0}, "frequency_below_which_heat_is_carried_cm-1": {"50%": 85, "90%": 314}, "percent_of_heat_by_frequency_cm-1": {"0 to 50": 20, "50 to 100": 40, "100 to 150": 16, "150 to 200": 6, "200 to 250": 4, "250 to 300": 3, "300 to 350": 2, "350 to 400": 3, "400 to 450": 1, "over 450": 5}, "percent_of_heat_by_branch": {"1": 8, "2": 7, "3": 4, "4": 2, "5": 1, "6": 1, "7 to 54": 78}, "modes_that_carry_the_most_heat": [{"branch": 2, "at": "q = (1/7, 0, 0)", "equivalent_wavevectors": 2, "frequency_cm-1": 22, "speed_km_per_s": 3.0, "lifetime_ps": 22, "percent_of_heat": 1.7}, {"branch": 2, "at": "q = (0, 1/5, 0)", "equivalent_wavevectors": 2, "frequency_cm-1": 24, "speed_km_per_s": 3.3, "lifetime_ps": 16, "percent_of_heat": 1.6}, {"branch": 1, "at": "q = (1/7, 1/5, 0)", "equivalent_wavevectors": 4, "frequency_cm-1": 25, "speed_km_per_s": 2.8, "lifetime_ps": 11, "percent_of_heat": 1.4}, {"branch": 8, "at": "q = (4/7, 1/5, 2/5)", "equivalent_wavevectors": 8, "frequency_cm-1": 65, "speed_km_per_s": 3.9, "lifetime_ps": 3.5, "percent_of_heat": 1.4}, {"branch": 1, "at": "q = (0, 1/5, 0)", "equivalent_wavevectors": 2, "frequency_cm-1": 22, "speed_km_per_s": 2.7, "lifetime_ps": 15, "percent_of_heat": 1.0}, {"branch": 1, "at": "q = (1/7, 1/5, 1/5)", "equivalent_wavevectors": 8, "frequency_cm-1": 29, "speed_km_per_s": 2.1, "lifetime_ps": 6.3, "percent_of_heat": 1.0}, {"branch": 8, "at": "q = (2/7, 1/5, 2/5)", "equivalent_wavevectors": 8, "frequency_cm-1": 65, "speed_km_per_s": 3.6, "lifetime_ps": 3.0, "percent_of_heat": 1.0}, {"branch": 1, "at": "q = (1/7, 0, 0)", "equivalent_wavevectors": 2, "frequency_cm-1": 19, "speed_km_per_s": 2.9, "lifetime_ps": 13, "percent_of_heat": 1.0}], "heat_capacity_weighted_anharmonic_linewidth_percent_of_frequency": 3.3, "cubic_forces_at_classical_thermal_displacements_percent_of_harmonic": 15, "four_phonon_percent_of_heat_carrying_phonons_scattering": 16, "tunnelling_percent_of_conductivity": 26}, "ground_state": {"method": "r²SCAN", "program": "dft", "energy_above_hull_meV_per_atom": 0, "magnetic_order": "none"}, "notes_on_the_results": {"notes": ["The conductivity would be 22% higher without four-phonon scattering, and 1% lower in the relaxation-time approximation.", "Our own correction for the longest sound waves, which phono3py's mesh samples poorly, gives 4% of the conductivity.", "The grains' walls are taken to scatter every phonon. The conductivity in grains includes 0.53 W/(m K) of tunnelling, which was calculated again with the walls' scattering added to the modes' widths. The values by axis within one grain include tunnelling.", "Tunnelling isn't calculated again for the mean values without four-phonon scattering and with one isotope of each element, but is held at 0.53 W/(m K).", "By the fitted force constants, the lowest optical mode at Γ is 39 cm⁻¹, with 76% of its kinetic energy on Ta and 19% on W; and the lowest mode of the waves that double the cell, at the zone-boundary point q = (0, 0, 1) ≡ (0, 1, 0), is 30 cm⁻¹, with 61% of its kinetic energy on Ta, 21% on O and 18% on Rb. Under 40 cm⁻¹ the fit can be off by tens of cm⁻¹, and can hide a weak instability. A mode can be low because its atoms are heavy, so these shares needn't show which atom is held most loosely. But a separate calculation by frozen waves gave 26 cm⁻¹ for the lowest optical mode at Γ and 19 cm⁻¹ for the lowest mode of the waves that double the cell. So at least one of the two calculations is off there, and the conductivity may be too.", "A separate calculation of its harmonic spectrum, by frozen waves, found no imaginary mode at its own wavevectors."]}, "run_times": {"this_property": ["Drawing of randomly displaced supercells: 2 s on 4 vCPUs (AMD EPYC).", "r²SCAN single point, 58 runs: from 5 s (72 atoms, 4 k-points) to 46 s (90 atoms, 9 k-points) on 16 vCPUs, summing to 13 min.", "r²SCAN single point, 24 runs: from 19 s (54 atoms, 4 k-points) to 45 s (72 atoms, 2 k-points) on 4 vCPUs (Intel Xeon), summing to 13 min.", "r²SCAN DFPT permittivity and Born charges with their ground state (18 atoms, 45 k-points, further k-points of its own for the field's response): 23 s on 16 vCPUs (Intel Xeon).", "phono3py and FourPhonon, phonon Boltzmann transport with three-phonon scattering and randomly sampled four-phonon processes, after a fit of force constants to given forces (18 atoms, 350 three-phonon q-points): 2.8 min on 16 vCPUs (AMD EPYC).", "Together these used 5.3 vCPU-hours."]}}